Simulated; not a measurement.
{"formula": "Y3Rh2Ir7", "space_group": "R-3m", "property": "plasma frequency and Fermi velocity", "method": {"name": "r²SCAN", "program": "The DFT code and BoltzTraP2 26.3.1", "known_error": "In our tests on 28 metals, its plasma frequencies missed the measured ones by 13% in the median and were mostly too high, most of all in the magnets Fe and FeSn, at 1.7 and 2.6 times the measured."}, "notes": ["BoltzTraP2 interpolated the bands from 728 irreducible k-points. The sums over the Fermi surface are at 300 K, without spin–orbit coupling. The plasma frequency is Drude's, unscreened. All electrons are taken to have one mean free path λ, which isn't calculated. Correlations that make electrons heavier are left out."], "values": {"plasma_frequency_eV": 3.32, "rms_fermi_velocity_1e5_m_per_s": 2.86, "resistivity_times_mean_free_path_1e-16_ohm_m2": 13.9, "lowest_plasma_frequency_eV": 3.27, "highest_plasma_frequency_eV": 3.34, "resistivity_times_mean_free_path_along_best_axis_1e-16_ohm_m2": 13.8, "resistivity_times_mean_free_path_along_worst_axis_1e-16_ohm_m2": 14.0}, "structure": {"cell": {"a": 5.259, "c": 26.166}, "sites": [["Y", "3a", 0, 0, 0], ["Y", "6c", 0, 0, 0.1393], ["Rh", "6c", 0, 0, 0.3328], ["Ir", "3b", 0, 0, 0.5], ["Ir", "18h", 0.167, 0.833, 0.2513]], "relaxed_in": "r²SCAN", "starting_structure": "a guess, made by putting other elements into another crystal's structure, and relaxing or resizing it with learned potentials"}, "ground_state": {"method": "r²SCAN", "program": "dft", "energy_above_hull_meV_per_atom": 0, "magnetic_order": "none"}, "notes_on_the_results": {"notes": ["The plasma frequency is 3.34 eV in the ab plane and 3.27 along c, with a root mean square of 3.32. On their own k-mesh, these sums have 0.90 states per eV and atom at the Fermi level.", "The resistivity times λ is 13.8 × 10⁻¹⁶ Ω m² in the ab plane and 14.0 along c, with a harmonic mean of 13.9."]}, "run_times": {"this_property": ["r²SCAN single point with band energies (12 atoms, 256 k-points, bands at 48 k-points): 27 s on 4 vCPUs (AMD EPYC).", "r²SCAN single point with band energies, 6 runs (12 atoms, 256 k-points): from 12 s (bands at 132 k-points) to 28 s (bands at 320 k-points) on 16 vCPUs (AMD EPYC), summing to 2.2 min.", "BoltzTraP2, band interpolation and Boltzmann transport, 4 runs (12 atoms, 10 bands): from 3 s (48 irreducible k-points) to 6 s (728 irreducible k-points) on 4 vCPUs (AMD EPYC), summing to 17 s.", "Together these used 38 vCPU-minutes."]}}